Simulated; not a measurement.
{"formula": "Ba6Sc2W3O18", "space_group": "R-3m", "property": "elastic stiffness", "method": {"name": "r²SCAN, from the stresses under strains of about 1% with the atoms relaxed, at 0 K", "program": "dft", "known_error": "In our tests of r²SCAN on semiconductors and insulators without moments, the bulk modulus was typically 6% from the measured one (167 crystals), and the shear modulus 4%, mostly too high (57)."}, "notes": ["The constants are the independent ones, in Voigt's notation, with x along a and y in the plane of a and b.", "The first three moduli are a polycrystal's, as Hill's means of Reuss's and Voigt's bounds, and they give the sound speeds and the Debye temperature. The hydrostatic bulk modulus is a single crystal's, in the limit of zero pressure. The minimum conductivity is Cahill's estimate of what vibrations alone would carry in the same solid fully disordered, at high temperature, and isn't the crystal's.", "An elastically stable crystal can still have unstable vibrations.", "The values leave out spin–orbit coupling.", "The remaining notes are on the crystal's structure and ground state.", "In a wide-gap oxide of Ti, V, Nb, Ta, Mo or W, the gap in r²SCAN is typically 0 to 15% below the measured edge of absorption, by our tests."], "values": {"bulk_modulus_GPa": 126, "shear_modulus_GPa": 68.9, "young_modulus_GPa": 175, "poisson_ratio": 0.27, "elastically_stable": true, "elastic_constants_GPa": {"C11": 248, "C12": 81.6, "C13": 68.9, "C33": 205, "C44": 55.5, "C14": -11.6}, "density_g_per_cm3": 7.14, "hydrostatic_bulk_modulus_GPa": 125, "bulk_modulus_bounds_GPa": [125, 127], "shear_modulus_bounds_GPa": [66.7, 71.0], "universal_anisotropy_index": 0.33, "bulk_over_shear_modulus": 1.83, "young_moduli_along_x_y_z_GPa": [206, 206, 177], "linear_compressibilities_along_x_y_z_per_TPa": [2.34, 2.34, 3.29], "longitudinal_sound_speed_km_per_s": 5.52, "transverse_sound_speed_km_per_s": 3.11, "mean_sound_speed_km_per_s": 3.46, "debye_temperature_K": 426, "minimum_lattice_thermal_conductivity_W_per_m_K": 1.1}, "structure": {"cell": {"a": 5.783, "c": 42.247}, "sites": [["Ba", "6c", 0, 0, 0.0858], ["Ba", "6c", 0, 0, 0.1883], ["Ba", "6c", 0, 0, 0.3627], ["Sc", "6c", 0, 0, 0.2752], ["W", "3a", 0, 0, 0], ["W", "6c", 0, 0, 0.4477], ["O", "18h", 0.1581, 0.8419, 0.9738], ["O", "18h", 0.1593, 0.8407, 0.4169], ["O", "18h", 0.1588, 0.8412, 0.5309]], "relaxed_in": "r²SCAN", "starting_structure": "a guess, made by putting other elements into another crystal's structure, and relaxing or resizing it with learned potentials"}, "ground_state": {"method": "r²SCAN", "program": "dft", "energy_above_hull_meV_per_atom": 0, "magnetic_order": "none"}, "run_times": {"this_property": ["r²SCAN relaxation in a fixed cell for the elastic constants, 5 runs (29 atoms, 50 k-points): from 14 s (4 steps) to 35 s (7 steps) on 16 vCPUs (AMD EPYC), summing to 2.4 min."]}}